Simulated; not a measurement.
{"material": "amorphous Al₅₂Si₄₈ oxide", "family": "silicate, aluminate and oxynitride glasses", "design": {"Al": 52, "Mg": 0, "Sr": 0, "La": 0, "Y": 0, "Sc": 0, "Ta": 0, "Ti": 0, "nitrogen": 0}, "nominal_atomic_percent": {"Al": 18.98, "Si": 17.52, "O": 63.5}, "method": "One small cell of this glass, which a learned potential quenched from the melt. r²SCAN in the DFT code relaxed the atoms without spin, in a cell whose volume the potential had set, and HSE06 was run on the result. A gap lies between a cell's highest filled and lowest empty levels at Γ, so tail and defect states count. The formation energy is from the elements' crystals and O₂ and N₂ molecules, with no correction. The quench is many orders of magnitude faster than any real melt's, and the glass has no hydrogen or pores, so a deposited film may be denser or lighter. This composition may crystallise or unmix when it is really melted.", "check_against_measurements": "None of these values has been checked against measurements.", "atoms_in_the_cell": {"Al": 16, "O": 52, "Si": 14}, "shows_crystalline_order": false, "formation_energy_ev_per_atom": -2.991, "r2scan_gap_ev": 4.377, "hse06_gap_ev": 5.51, "relaxation": {"converged": true, "steps": 6, "energy_change_ev": -0.067, "largest_force_left_ev_per_angstrom": 0.018}, "structure_from_the_learned_potential": {"cubic_cell_side_angstrom": 10.298, "positions_angstrom": {"Al": [[2.731, 2.019, 4.817], [1.586, 0.998, 2.163], [3.329, 10.116, 6.622], [7.972, 1.418, 6.222], [6.898, 0.807, 3.395], [9.868, 3.569, 2.091], [9.762, 2.347, 4.42], [4.646, 1.992, 2.306], [4.451, 6.125, 8.601], [7.314, 3.851, 2.899], [8.865, 8.979, 5.402], [0.548, 2.245, 6.971], [9.475, 5.328, 8.446], [4.439, 8.761, 8.701], [9.566, 8.038, 10.082], [9.27, 10.278, 8.499]], "O": [[0.355, 2.157, 2.72], [2.485, 9.885, 5.184], [5.553, 7.837, 4.327], [4.785, 9.112, 6.763], [9.248, 2.647, 6.369], [4.732, 5.764, 5.119], [4.426, 2.894, 0.894], [6.174, 2.51, 3.172], [6.208, 10.268, 4.833], [8.806, 10.226, 6.757], [8.654, 1.235, 9.548], [2.089, 5.012, 9.542], [8.18, 8.509, 3.883], [3.066, 1.671, 3.087], [6.449, 8.333, 1.775], [8.957, 3.803, 3.628], [8.324, 8.585, 8.83], [0.231, 8.596, 5.252], [6.643, 2.852, 9.747], [8.169, 6.214, 7.798], [2.877, 9.976, 8.351], [5.212, 9.582, 10.014], [0.613, 0.905, 8.135], [0.343, 9.281, 9.438], [3.042, 3.727, 4.974], [3.357, 5.261, 7.254], [6.557, 5.384, 3.203], [1.822, 0.793, 0.406], [1.844, 3.156, 7.627], [1.029, 1.902, 5.273], [5.363, 0.396, 2.184], [1.08, 9.873, 2.981], [0.612, 4.701, 1.422], [10.185, 6.399, 9.819], [7.261, 8.253, 6.345], [3.766, 8.728, 1.744], [2.24, 7.682, 3.702], [0.574, 5.398, 7.413], [4.173, 6.315, 2.597], [9.025, 8.077, 1.369], [7.941, 0.122, 2.164], [5.849, 7.344, 8.353], [5.257, 3.678, 6.439], [8.304, 3.269, 1.28], [8.313, 1.295, 4.479], [3.872, 1.455, 6.202], [1.958, 6.907, 1.163], [6.482, 1.499, 7.054], [5.031, 4.828, 9.489], [9.113, 3.808, 9.168], [4.44, 2.369, 8.579], [3.42, 7.417, 8.962]], "Si": [[5.101, 3.27, 9.798], [1.903, 4.707, 7.948], [8.211, 2.729, 9.958], [7.965, 8.817, 2.306], [5.227, 9.313, 1.3], [7.381, 7.576, 7.89], [1.557, 0.126, 9.276], [3.009, 7.409, 2.299], [1.186, 5.747, 0.382], [5.346, 6.317, 3.728], [4.039, 4.566, 5.861], [5.071, 2.222, 7.107], [5.893, 8.861, 5.501], [1.446, 9.004, 4.272]]}}, "structure_relaxed_by_dft": {"cubic_cell_side_angstrom": 10.298, "positions_angstrom": {"Al": [[2.724, 1.995, 4.81], [1.584, 0.999, 2.145], [3.329, 10.1, 6.603], [7.982, 1.431, 6.25], [6.91, 0.796, 3.402], [9.864, 3.566, 2.093], [9.759, 2.331, 4.419], [4.655, 1.974, 2.304], [4.413, 6.138, 8.617], [7.311, 3.847, 2.897], [8.869, 9.031, 5.38], [0.547, 2.274, 6.971], [9.475, 5.332, 8.437], [4.453, 8.752, 8.714], [9.583, 8.037, 10.097], [9.265, 10.282, 8.52]], "O": [[0.344, 2.149, 2.715], [2.5, 9.915, 5.143], [5.55, 7.813, 4.327], [4.768, 9.078, 6.755], [9.244, 2.663, 6.367], [4.742, 5.738, 5.132], [4.449, 2.903, 0.906], [6.184, 2.497, 3.184], [6.181, 10.256, 4.832], [8.814, 10.237, 6.779], [8.65, 1.243, 9.56], [2.091, 5.023, 9.519], [8.184, 8.525, 3.883], [3.064, 1.664, 3.077], [6.472, 8.345, 1.767], [8.951, 3.783, 3.63], [8.321, 8.571, 8.849], [0.239, 8.652, 5.252], [6.654, 2.898, 9.694], [8.135, 6.194, 7.813], [2.877, 9.975, 8.335], [5.207, 9.584, 10.02], [0.609, 0.934, 8.14], [0.34, 9.298, 9.436], [3.048, 3.708, 4.964], [3.34, 5.287, 7.238], [6.549, 5.374, 3.2], [1.846, 0.796, 0.389], [1.851, 3.182, 7.606], [1.021, 1.908, 5.275], [5.367, 0.378, 2.193], [1.072, 9.874, 2.957], [0.617, 4.666, 1.385], [10.197, 6.402, 9.814], [7.257, 8.264, 6.365], [3.778, 8.696, 1.732], [2.236, 7.688, 3.704], [0.558, 5.414, 7.389], [4.167, 6.292, 2.616], [9.065, 8.099, 1.391], [7.959, 0.144, 2.163], [5.832, 7.354, 8.379], [5.239, 3.668, 6.471], [8.299, 3.279, 1.274], [8.325, 1.251, 4.511], [3.879, 1.445, 6.212], [1.97, 6.885, 1.178], [6.482, 1.498, 7.072], [4.988, 4.824, 9.478], [9.148, 3.802, 9.158], [4.438, 2.336, 8.607], [3.39, 7.44, 8.96]], "Si": [[5.095, 3.266, 9.794], [1.891, 4.732, 7.929], [8.212, 2.748, 9.951], [7.979, 8.842, 2.304], [5.235, 9.302, 1.306], [7.369, 7.568, 7.906], [1.559, 0.145, 9.256], [3.017, 7.396, 2.313], [1.196, 5.735, 0.376], [5.34, 6.294, 3.737], [4.03, 4.549, 5.866], [5.068, 2.21, 7.131], [5.893, 8.846, 5.501], [1.447, 9.013, 4.252]]}}, "run_times": ["a learned potential's quench at 7 K/ps in LAMMPS, 4 melts to a run, 4 runs (400 atoms): 4,923 to 5,080 s each on 4 vCPUs (AMD EPYC).", "a learned potential's quench of 6 small cells in LAMMPS (82 atoms): 286 s on 4 vCPUs (AMD EPYC).", "r²SCAN relaxation, 6 runs (77 to 82 atoms): 20 to 50 s each on 16 vCPUs (AMD EPYC, Intel Xeon).", "r²SCAN single point, 6 runs (77 to 82 atoms): 5 to 10 s each on 16 vCPUs (AMD EPYC).", "HSE06 single point, 6 runs (77 to 82 atoms): 12 to 30 s each on 16 vCPUs (AMD EPYC, Intel Xeon)."]}